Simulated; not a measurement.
{"subject": "The ideal tensile strength of the Σ3 (111)[1-10] symmetric tilt boundary of W (bcc), with B as an interstitial", "series": ["Tensile strength of the Σ3 (111)[1-10] symmetric tilt boundary of W (bcc) with guests, at 5.7 atoms per nm²", "Tensile strength of grain boundaries of W (bcc) with B"], "method": "Plane-wave PAW DFT in VASP 6.6.1 (our patched build, which its runs name), at 0 K, without vibrations or spin–orbit coupling. A periodic bicrystal is stretched along its boundaries' normal, with its width held at the bulk's and no shear strain, and its atoms are relaxed at each step. The strength is the highest normal stress on that path. r²SCAN, PBEsol and RPBE each have a path of their own, on their own lattice and with their own random shaking. The cell is too small for a crack or a dislocation to start locally, so this is an ideal strength, far above a real one. The cell has 30 sites, is 4.5 Å across at its narrowest, and has two equivalent boundaries about 14 Å apart. Their starting form was proposed by a search on potentials, relaxed by DFT in our DFT code, and scaled to VASP's lattice. Strains count from that clean cell's height. Each boundary has one B atom for every 0.17 nm², started at the site that was lowest for it in a wider cell, though another may be lower at this coverage. Whether so much would gather there isn't tested. A large guest's path starts compressed, and that of a small one on a site may start stretched. The clean boundary is pulled in the same cell, which may be wider than its smallest repeat, and so weaker. The steps are of 3% strain, until the stress has fallen by a fifth, or for three steps after its highest. A bicrystal goes on past such a fall while it has slid more than it has opened, and for up to six steps after its highest while its stress is rising again. Two more, of 1.5% and 0.75%, then start from the highest point so far, and from any earlier peak that it fell a fifth from. Each step's start is shaken by 0.02 Å, and relaxed without symmetry, by an optimiser of ours, to 0.008 eV/Å, or until its stress is 30% under the highest. So a stress that is marked as not fully relaxed shows only where we stopped, and might have fallen to nothing. No test for saddles follows, and the highest point usually lies slightly past an instability. The datasets are B and W_sv, the cutoff is 450 eV, and the Gaussian smearing is 0.15 eV. The bicrystal's mesh is 7×7×1. Stresses are corrected for the basis's own (Pulay) stress, which was found from the bulk's energies, and is +0.1 GPa in r²SCAN. The k-points that are listed for the lattice's runs are counted before the crystal's symmetry reduced them. The paths have no spin. r²SCAN's highest point is also solved from a start with parallel moments on its transition metals, though a rough first run in PBEsol can remove weak ones.", "known_errors": "In our tests, other shaking and a finer k-mesh changed 15 strengths of six boundaries by a median 2%, but one by over 10% (Cu with Bi), and moved Cu's stresses before the peak by up to 9% of its strength, and Al's by about 5%. Merely rerunning an Ir boundary that rearranges changed its strength by up to 12%. Doubling the cell's narrow side lowered the strength of Mo's Σ5 (310) by 11%, and made the Σ3 (111) of Mo and W give way sooner too, but didn't change that of NiAl's Σ5 (310). A second code, our DFT code, with the unstretched cell's height and shear relaxed, gave seven r²SCAN strengths from 5% lower to 0.5% higher. ", "lab_check": "This sort passed its lab check, of the sign of a guest's effect in metals, but with no margin. By the median of two or three boundaries, r²SCAN had the right sign for 36 of 37 pairs of guest and metal that mechanical tests find embrittled, and for 4 of 6 that they find strengthened. Three of those six changes are within 2% of zero, and it wrongly has Th weaken Ir by about 30%. Two more pairs had too few values. Most of the measurements are loose, and the strengths' sizes are unchecked.", "the_clean_boundary": {"strain_percent_and_stress_GPa": {"r²SCAN": [[0.0, -0.4], [3.0, 10.9], [6.0, 20.7], [9.0, 28.8], [12.0, 34.5], [15.0, 38.9], [18.0, 42.6], [21.0, 45.3], [22.5, 46.2], [23.25, 46.6], [24.0, 29.9, "not fully relaxed"]], "PBEsol": [[0.0, 0.5], [3.0, 11.7], [6.0, 21.3], [9.0, 29.3], [12.0, 35.2], [15.0, 39.6], [18.0, 43.3], [21.0, 45.9], [22.5, 46.8], [23.25, 47.1], [24.0, 31.2, "not fully relaxed"]], "RPBE": [[0.0, -0.2], [3.0, 10.2], [6.0, 19.1], [9.0, 26.4], [12.0, 31.7], [15.0, 35.6], [18.0, 38.9], [21.0, 41.2], [22.5, 41.9], [23.25, 28.1, "not fully relaxed"], [24.0, 27.9, "not fully relaxed"]]}, "strength_GPa": {"r²SCAN": 46.6, "PBEsol": 47.1, "RPBE": 41.9}, "r²SCAN_at_the_highest_stress": {"mean_sideways_stress_GPa": 30.1, "shear_stress_on_the_plane_GPa": 0.0}, "r²SCAN_structures": {"most_stretched_bond": {"atoms": "W–W", "length_A": {"at_0_percent": 2.9, "at_the_highest_stress": 3.84}, "its_nearer_atom_from_a_boundary_A": 0.0}, "roomiest_hole": {"at_0_percent": {"radius_to_the_nearest_nucleus_A": 2.2, "that_atom's_first_distance_from_a_boundary_A": 2}, "at_the_highest_stress": {"radius_to_the_nearest_nucleus_A": 2.6, "that_atom's_first_distance_from_a_boundary_A": 0}, "at_24_percent_not_fully_relaxed": {"radius_to_the_nearest_nucleus_A": 3.5, "that_atom's_first_distance_from_a_boundary_A": 2}}, "largest_sideways_slip_between_neighbours_A": {"at_the_highest_stress": 0.0, "at_24_percent_not_fully_relaxed": 0.4}}}, "the_boundary_with_B": {"strain_percent_and_stress_GPa": {"r²SCAN": [[0.0, -6.6], [3.0, 8.0], [6.0, 19.3], [9.0, 27.4], [12.0, 33.4], [15.0, 37.9], [18.0, 41.5], [21.0, 44.0], [22.5, 44.8], [23.25, 31.1, "not fully relaxed"], [24.0, 29.9, "not fully relaxed"]], "PBEsol": [[0.0, -6.9], [3.0, 8.0], [6.0, 19.6], [9.0, 28.3], [12.0, 34.4], [15.0, 39.1], [18.0, 42.8], [19.5, 44.2], [20.25, 31.9], [21.0, 29.9, "not fully relaxed"], [24.0, 27.2, "not fully relaxed"]], "RPBE": [[0.0, -6.1], [3.0, 7.4], [6.0, 17.8], [9.0, 25.3], [12.0, 30.8], [15.0, 35.0], [18.0, 38.2], [21.0, 40.4], [24.0, 41.3], [24.75, 28.6, "not fully relaxed"], [25.5, 28.9, "not fully relaxed"], [27.0, 28.5, "not fully relaxed"]]}, "strength_GPa": {"r²SCAN": 44.8, "PBEsol": 44.2, "RPBE": 41.3}, "r²SCAN_at_the_highest_stress": {"mean_sideways_stress_GPa": 24.9, "shear_stress_on_the_plane_GPa": 0.0}, "r²SCAN_structures": {"most_stretched_bond": {"atoms": "B–W", "length_A": {"at_0_percent": 2.19, "at_the_highest_stress": 2.88}, "its_nearer_atom_from_a_boundary_A": 0.0}, "roomiest_hole": {"at_0_percent": {"radius_to_the_nearest_nucleus_A": 1.9, "that_atom's_first_distance_from_a_boundary_A": 1}, "at_the_highest_stress": {"radius_to_the_nearest_nucleus_A": 2.2, "that_atom's_first_distance_from_a_boundary_A": 0}, "at_24_percent_not_fully_relaxed": {"radius_to_the_nearest_nucleus_A": 2.7, "that_atom's_first_distance_from_a_boundary_A": 0}}, "largest_sideways_slip_between_neighbours_A": {"at_the_highest_stress": 0.6, "at_24_percent_not_fully_relaxed": 2.8}}}, "result": {"strength_GPa": {"r²SCAN": 44.8, "PBEsol": 44.2, "RPBE": 41.3}, "change_from_the_clean_boundary_percent": {"r²SCAN": -3.8, "PBEsol": -6.2, "RPBE": -1.6}, "agreement": "The methods span 8% of the highest strength. In r²SCAN, PBEsol and RPBE it's within 10% of the clean boundary, which is too close to tell."}, "structure": {"about": "The bicrystal at its highest stress, relaxed in r²SCAN, in Cartesian Å. Its boundaries began near 0.5 and 0.0 of its height.", "cell": [[4.487, 0.0, 0.0], [2.244, 3.886, 0.0], [0.0, 0.0, 34.541]], "atoms": ["W 0.02 0.49 -0.02", "W 4.50 2.54 1.63", "W 2.26 1.31 2.66", "W 0.01 -0.05 3.81", "W 4.50 2.59 4.86", "W 2.26 1.27 5.94", "W 0.01 0.00 7.01", "W 4.50 2.57 8.10", "W 2.26 1.29 9.17", "W 0.01 -0.02 10.26", "W 4.50 2.59 11.33", "W 2.26 1.28 12.41", "W 0.01 0.03 13.47", "W 4.50 2.56 14.61", "W 2.26 1.33 15.63", "W 6.75 3.41 17.25", "W 2.25 1.35 18.90", "W 4.49 2.59 19.92", "W 0.01 0.06 21.08", "W 2.25 1.31 22.13", "W 4.49 2.62 23.21", "W 0.01 0.01 24.28", "W 2.25 1.32 25.37", "W 4.49 2.60 26.44", "W 0.01 0.03 27.53", "W 2.25 1.31 28.60", "W 4.50 2.62 29.68", "W 0.01 -0.02 30.73", "W 2.25 1.34 31.87", "W 4.50 2.57 32.90", "B 4.51 3.60 17.28", "B 2.26 0.30 0.01"]}, "run_times": ["r²SCAN stresses of the perfect crystal, for its lattice, in VASP (1 atoms): 92 s on 16 vCPUs (Intel Xeon).", "PBEsol stresses of the perfect crystal, for its lattice, in VASP (1 atoms): 43 s on 16 vCPUs (AMD EPYC).", "RPBE stresses of the perfect crystal, for its lattice, in VASP (1 atoms): 62 s on 16 vCPUs (AMD EPYC).", "r²SCAN relaxation in VASP, 22 runs (30 to 32 atoms): 634 to 5,191 s each on 32 vCPUs (AMD EPYC, Intel Xeon).", "r²SCAN single point from other starting moments in VASP, 2 runs (30 to 32 atoms): 1,146 to 1,235 s each on 32 vCPUs (AMD EPYC).", "PBEsol relaxation in VASP, 22 runs (30 to 32 atoms): 322 to 3,295 s each on 32 vCPUs (AMD EPYC, Intel Xeon).", "RPBE relaxation in VASP, 23 runs (30 to 32 atoms): 338 to 1,791 s each on 32 vCPUs (AMD EPYC, Intel Xeon)."]}